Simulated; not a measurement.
{"formula": "Sn(PF6)F", "space_group": "P1", "property": "effective masses", "method": {"name": "r²SCAN+rVV10 without spin–orbit coupling or phonons, as the bare bands' conductivity masses, averaged over each edge's carriers at 300 K", "program": "The DFT code and BoltzTraP2 26.3.1", "known_error": "We have no test on bands as narrow as its holes', whose masses depend strongly on the functional, and whose real carriers often hop as small polarons, while in our tests the electrons' masses of 12 semiconductors were 8% off HSE06's."}, "notes": ["A carrier's mass is the harmonic mean over directions.", "The distance to the next band is the least at one k-point, among the states within 0.1 eV of the edge.", "Spin–orbit coupling on its heavy atoms can change the masses markedly.", "Values are capped at 50 mₑ. A heavier mass is only rough, and the interpolation's noise can make it far too light.", "Coordinates of k are in the reciprocal axes of the conventional cell.", "The remaining notes are on the crystal's structure and ground state.", "The gap of a halide in r²SCAN+rVV10 is typically 25 to 35% too narrow, by our tests."], "structure": {"cell": {"a": 4.697, "b": 6.998, "c": 7.218, "alpha": 105.32, "beta": 103.42, "gamma": 90.5}, "sites": [["Sn", "1a", 0, 0, 0], ["Sn", "1a", 0.3491, 0.6933, 0.597], ["P", "1a", 0.5954, 0.5394, 0.0864], ["P", "1a", 0.887, 0.158, 0.5167], ["F", "1a", 0.0279, 0.9495, 0.4279], ["F", "1a", 0.0847, 0.1621, 0.7375], ["F", "1a", 0.1533, 0.2774, 0.4795], ["F", "1a", 0.3365, 0.4197, 0.1269], ["F", "1a", 0.3923, 0.5331, 0.8649], ["F", "1a", 0.4656, 0.7466, 0.1751], ["F", "1a", 0.5396, 0.9243, 0.868], ["F", "1a", 0.627, 0.0338, 0.5547], ["F", "1a", 0.6955, 0.1438, 0.2962], ["F", "1a", 0.7233, 0.3342, 0.9894], ["F", "1a", 0.7583, 0.3624, 0.6064], ["F", "1a", 0.8007, 0.5497, 0.301], ["F", "1a", 0.8573, 0.6612, 0.0399], ["F", "1a", 0.986, 0.7701, 0.7274]], "relaxed_in": "r²SCAN+rVV10", "starting_structure": "a guess, made by putting other elements into another crystal's structure, and relaxing or resizing it with learned potentials"}, "values": {"electron_mass_mₑ": 1.3, "electron_masses_by_direction_mₑ": {"at 16° from b": 0.69, "at 3° from a": 2.0, "at 16° from the normal to the ab plane": 3.2}, "electron_density_of_states_mass_mₑ": 1.6, "effective_density_of_conduction_states_at_300_K_per_cm3": 5.2e+19, "conduction_bottom_at": "zone-boundary point k = (0, 0.5, −0.5)", "distance_to_the_next_conduction_band_eV": 0.42, "hole_mass_mₑ": 6.3, "hole_masses_by_direction_mₑ": {"at 18° from [111]": 3.9, "at 16° from [1−1−1]": 5.0, "at 4° from [01−1]": "over 50"}, "hole_density_of_states_mass_mₑ": 7.4, "effective_density_of_valence_states_at_300_K_per_cm3": 5.1e+20, "valence_top_at": "Γ", "distance_to_the_next_valence_band_eV": 0.38}, "ground_state": {"method": "r²SCAN+rVV10", "program": "dft", "energy_above_hull_meV_per_atom": 0, "magnetic_order": "none"}, "notes_on_the_results": {"notes": ["Holes, whose edge lies at Γ: 3.86 mₑ at 18° from [111], 5.04 at 16° from [1−1−1] and 51 at 4° from [01−1], with a harmonic mean of 6.29. Their density-of-states mass, with all bands and valleys, is 7.41 mₑ. At the edge's own wavevector, the next band lies 1.42 eV lower. Among the states within 0.1 eV of the edge, that vertical distance falls to about 0.38 eV."]}, "run_times": {"this_property": ["r²SCAN+rVV10 single point with band energies, 5 runs (18 atoms, 45 k-points): from 14 s (bands at 121 k-points) to 24 s (bands at 292 k-points) on 16 vCPUs, summing to 99 s.", "BoltzTraP2, band interpolation and Boltzmann transport (18 atoms, 4 bands, 638 irreducible k-points): 7 s on 4 vCPUs (AMD EPYC).", "Together these used 27 vCPU-minutes."]}}